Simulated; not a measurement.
{"property": "binding of a point defect to a dislocation", "host": "Ag", "host_structure": "fcc", "dislocation": "1/2⟨110⟩ edge dislocation", "burgers_vector": "1/2⟨110⟩, 2.87 Å long", "line": "⟨112⟩", "glide_plane": "{111}", "defect": "interstitial N", "series": ["Interstitials at the 1/2⟨110⟩ edge dislocation in Ag, by defect", "Interstitial N at the dislocations of Ag, by dislocation", "Interstitial N at the 1/2⟨110⟩ edge dislocation in fcc elements, by host"], "definition": "The defect's energy in the perfect crystal less that at its best place found at the core, each over the same cell without it, so that a positive value means attraction. The defect is defined by the atoms added and removed, and may take any shape.", "cell": "A periodic cell of 744 atoms, 9.9 Å long along the line, has two straight dislocations of opposite sign. Each lies 25 Å from the nearest other, and the cell was strained to cancel its mean normal stresses across the line, which leaves shear stresses of up to 0.5 GPa. Like dislocations repeat every 45 Å on a glide plane, which makes a split or spread core narrower than a lone one. One dislocation takes the defect.", "method": "Plane-wave PAW DFT in our DFT code, at 0 K, with no vibrations or spin–orbit coupling. Every run has a cutoff of 330 eV (the middle of its fade, and below the program's default for many elements), with our DFT code's larger frozen core for Ag, and Gaussian smearing of 0.25 eV. PBEsol relaxed the structures, at its own lattice. The values in r²SCAN and RPBE are single points on those, scaled to each one's own volume. Each supercell's energy follows our DFT code's search for lower electronic states, magnetic ones included. The reference is a perfect supercell of 288 atoms with the same length along the line. Forces are under 0.02 eV/Å, with the atoms over 11 Å across the line from the defect held, on a 1×1×2 k-mesh that is shifted by a quarter step. Half-shifted meshes of 2×2×6 and 3×3×6 in the two cells, run from the same moments with no new search, change PBEsol's binding by -0.04 eV, which is added to each method's value. They also decide between places within 0.08 eV.", "search": "At the core the learned potential PET-MAD made 72 relaxations, from unlike hollows and other places and from random leaps. DFT relaxed 4 structures: the lowest of those. The perfect crystal was searched likewise, with 1 in DFT.", "known_errors": "This kind of calculation narrowly missed its check against measurements. r²SCAN gave 9 of 13 bindings within a factor of 1.5 (median error 18%), while H in Al, N in Fe, O in Ta and Ag in Al were 36 to 70% too weak. Differences between like cases had 13 of 16 signs right, but a median error of 53%, where 50% was allowed. That covers only the hosts Al, Fe, Ni, Cu, Ag, Ta and W. In a test with embedded-atom potentials, this cell bound a vacancy 16% more strongly in Al and 26% more strongly in Cu than a cell over twice as wide. In 5 DFT repeats, a line at least half as long again changed the binding by 0.015 eV (3%) on average. In 11 random cases, a search twice as wide and from another seed changed none by over 0.03 eV (3%). On nine bindings in Al, Cu, Mo and W, eight of them in smaller cells, r²SCAN in VASP differed by 0.012 eV (2%) on average, and by at most 0.035 eV (9%). On 27 in Al, Nb and Ta it differed by 0.029 eV (4%) on average, and most for Fe, whose moments differed too: by 0.12 eV (14%) in Ta, and by 0.23 eV in Nb, where our DFT code found no binding. In 58 tests of r²SCAN, PBEsol and RPBE on small cells, these settings gave forces within 0.5% of those at 600 eV with the default cores.", "binding_energy_eV": {"PBEsol": 0.34, "r²SCAN": 0.32, "RPBE": 0.24}, "agreement": "All find attraction. They span 0.10 eV, or 33% of their mean size.", "by_place": {"about": "PBEsol's binding at each unlike place that it relaxed, on the relaxations' mesh, plus the finer meshes' change of the best place's binding. So the other rows can be 0.1 eV off.", "columns": ["x from the core's middle (Å)", "y", "the clean site's volume (% over the crystal's)", "nearest atoms", "binding (eV)"], "rows": [[4.6, 2.5, 4.3, "6 Ag at 2.15–2.27 Å", 0.34], [0.0, 0.5, 1.2, "6 Ag at 2.16–2.24 Å", 0.33], [-5.8, 0.6, 1.8, "6 Ag at 2.10–2.36 Å", 0.24], [4.6, 4.9, 2.8, "6 Ag at 2.16–2.22 Å", 0.21]]}, "structures_in_PBEsol": {"about": "Of the main states. Atoms are given in Å from the guest, with z along the line, and at the core y normal to {111}. The crystal's nearest neighbours are 2.87 Å apart. An interstitial's clean site is the six nearest atoms of the clean cell. A Löwdin charge depends on its basis, and suits only a comparison of the two places.", "clean_core": {"atoms_unlike_the_crystal's_by_common_neighbour_analysis_in_4.96_ang_of_line": {"hcp": 12, "other": 9}}, "at_the_core": {"ang_from_the_core's_middle": 5.2, "side": "away from the extra half-plane (stretched)", "clean_site's_Voronoi_volume_percent_over_the_crystal's": 4.3, "nearest_atoms": "6 Ag at 2.15–2.27 Å", "host_atoms_that_moved_over_0.3_bonds": 0, "Lowdin_charge_e": -1.17, "moment_added_to_the_cell_muB": 0.0, "atoms": ["N 0.00 0.00 0.00", "Ag 0.18 -1.16 -1.80", "Ag 0.02 1.32 1.72", "Ag 1.72 -1.08 0.85", "Ag -1.64 -1.09 1.01", "Ag -1.57 1.26 -0.93", "Ag 1.59 1.30 -0.96", "Ag -0.02 3.54 -0.17", "Ag 0.04 -1.04 3.39", "Ag -3.06 -1.05 -1.55", "Ag 0.93 -3.47 -0.37", "Ag 0.03 1.23 -3.41", "Ag 3.05 1.34 1.54", "Ag -3.06 1.26 1.63", "Ag 3.20 -0.97 -1.73", "Ag -1.79 -3.42 -0.53", "Ag -0.42 -3.44 2.03"]}, "in_the_perfect_crystal": {"nearest_atoms": "6 Ag at 2.17 Å", "host_atoms_that_moved_over_0.3_bonds": 0, "Lowdin_charge_e": -1.18, "moment_added_to_the_cell_muB": 0.0, "atoms": ["N 0.00 0.00 0.00", "Ag 0.00 1.26 1.76", "Ag 0.01 -1.26 -1.76", "Ag -1.55 1.25 -0.88", "Ag -1.53 -1.26 0.88", "Ag 1.54 1.26 -0.88", "Ag 1.55 -1.25 0.88", "Ag 0.00 -1.17 3.31", "Ag 0.00 1.17 -3.31", "Ag -2.88 -1.18 -1.66", "Ag 2.89 1.18 1.66", "Ag -2.89 1.17 1.67", "Ag 0.01 -3.54 0.01", "Ag 0.00 3.54 -0.01", "Ag 2.89 -1.17 -1.67"]}}, "run_times": ["PBEsol relaxation of the host alone in the dipole's cell, with a search for lower electronic states, in our DFT code (744 atoms): 207 s on one H200.", "a search of a defect's sites and shapes, with the learned potential PET-MAD, 2 runs (288 to 744 atoms): 376 to 481 s each on 16 vCPUs (AMD EPYC, Intel Xeon).", "PBEsol relaxation of the defect in the dipole's cell, with a search for lower electronic states, in our DFT code, 4 runs (745 atoms): 222 to 237 s each on one H100.", "PBEsol single point of the host alone in the dipole's cell, on a finer mesh, in our DFT code (744 atoms): 96 s on one H200.", "PBEsol single point of the defect in the dipole's cell, on a finer mesh, in our DFT code, 2 runs (745 atoms): 231 to 232 s each on one H100.", "r²SCAN single point of the defect in the dipole's cell, with a search for lower electronic states, in our DFT code (745 atoms): 332 s on one H100.", "r²SCAN single point of the host alone in the dipole's cell, with a search for lower electronic states, in our DFT code (744 atoms): 300 s on one H100.", "RPBE single point of the defect in the dipole's cell, with a search for lower electronic states, in our DFT code (745 atoms): 213 s on one H100.", "RPBE single point of the host alone in the dipole's cell, with a search for lower electronic states, in our DFT code (744 atoms): 197 s on one H200.", "PBEsol relaxation of the host alone in the perfect supercell, with a search for lower electronic states, in our DFT code (288 atoms): 394 s on 32 vCPUs (AMD EPYC).", "PBEsol relaxation of the defect in the perfect supercell, with a search for lower electronic states, in our DFT code (289 atoms): 32 s on one H100.", "PBEsol single point of the host alone in the perfect supercell, on a finer mesh, in our DFT code (288 atoms): 27 s on one H200.", "PBEsol single point of the defect in the perfect supercell, on a finer mesh, in our DFT code (289 atoms): 30 s on one H100.", "r²SCAN single point of the defect in the perfect supercell, with a search for lower electronic states, in our DFT code (289 atoms): 45 s on one H100.", "r²SCAN single point of the host alone in the perfect supercell, with a search for lower electronic states, in our DFT code (288 atoms): 821 s on 32 vCPUs (AMD EPYC).", "RPBE single point of the defect in the perfect supercell, with a search for lower electronic states, in our DFT code (289 atoms): 29 s on one H100.", "RPBE single point of the host alone in the perfect supercell, with a search for lower electronic states, in our DFT code (288 atoms): 510 s on 32 vCPUs (AMD EPYC)."]}